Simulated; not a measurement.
{"formula": "NaCa3RhO6", "space_group": "R-3c", "property": "magnetic ground state among collinear orders", "method": {"name": "r²SCAN", "program": "dft", "known_error": "On insulators without a U in our tests, it told rightly whether a magnet has a net moment or is an antiferromagnet in 124 of 135, missed measured ordered moments by 0.4 μB on average, and gave an order to 9 of 22 that really have none. Its competing phases and elements may have used any of our builds. Put on one zero, their energies agreed within 0.13 meV per atom in nine of ten, but about one magnetic run in fifty ended in another state."}, "notes": ["The moments are spins alone, and a site's is that within a sphere whose radius is about 0.4 of its atom's shortest bond. That holds only a third to three quarters of a 4d or 5d ion's spin."], "caution": "Some of these results are doubtful; see the notes after them.", "structure": {"cell": {"a": 9.174, "c": 11.124}, "sites": [["Na", "6a", 0, 0, 0.25], ["Ca", "18e", 0.3586, 0, 0.25], ["Rh", "6b", 0, 0, 0], ["O", "36f", 0.0304, 0.1898, 0.3997]], "relaxed_in": "r²SCAN", "starting_structure": "a guess, made by putting other elements into another crystal's structure, and relaxing or resizing it with learned potentials"}, "values": {"magnetic_order": "antiferromagnetic", "kind_of_order_is_decided_in_this_method": true, "net_moment_μB_per_formula_unit": 0.0, "site_moments_μB": {"Rh": [0.88, -0.88], "O": [0.19, -0.19, 0.07, -0.07]}, "list_of_orders": [{"order": "parallel spins", "energy_meV_per_magnetic_atom": 0}, {"order": "spins opposed in none of the Rh–Rh pairs at 5.56 Å, 1/3 at 5.61 Å and 1/3 at 6.46 Å", "energy_meV_per_magnetic_atom": 7.7}, {"order": "spins opposed in none of the Rh–Rh pairs at 5.56 Å, 2/3 at 5.61 Å and 2/3 at 6.46 Å", "energy_meV_per_magnetic_atom": 8.2}, {"order": "the ground state's order (spins opposed in all of the Rh–Rh pairs at 5.56 Å, 1/3 at 5.61 Å and 2/3 at 6.46 Å)", "energy_meV_per_magnetic_atom": 14.5}]}, "ground_state": {"method": "r²SCAN", "program": "dft", "energy_above_hull_meV_per_atom": 0}, "notes_on_the_results": {"notes": ["By their coarse meshes of k-points, the list's energies can be several meV off.", "Spins are opposed in all of the Rh–Rh pairs at 5.56 Å and in 1/3 at 5.61 Å. The spins form alternating (012) layers, 4.6 Å apart.", "This is the lowest state found from ten collinear starts. The list's distances and energies, per Rh, are from rougher runs with fewer k-points, on the structure relaxed from parallel spins. With the two compared states relaxed and with the full k-points, this state lies 2.8 meV per Rh below parallel spins. The list leaves out further states, from +19.6 up.", "The starting structure's symmetry leaves electrons in a partly filled degenerate level, which this order's lower symmetry splits. Parallel spins weren't found with the same distortion, so the small difference between the two may hold more than a coupling of the spins.", "In its magnetic order, a distortion strains the crystal by up to 1.0% and shifts atoms by up to 0.05 Å, which is averaged out in the structure that is given. Before that averaging, Rh has 6 O (2 at 1.93, 2 at 1.98 and 2 at 1.99 Å).", "Without a U, the gap in r²SCAN of a compound with moments on an open d shell can be several times too narrow.", "The ground state leaves out spin–orbit coupling, which is strong on Rh, and can change or remove the moments, and with them the order and any gap."]}}